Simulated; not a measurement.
{"series": "The size of Ni on a site of Hf in crystals with a gap, at the charge -1", "what_changes": "the host", "about": "These values are gathered from the members' own records, and the series may have further members that aren't given here. A pair of members is compared in the methods that have both. The methods disagree on it if two put it in opposite orders, each by more than any stated margin, and it's otherwise too close to tell if one is within that margin. Signs are counted likewise. A percentage is null where the mean size is within the margin. Agreement between methods doesn't show that they're right.", "quantities": [{"quantity": "the relaxation volume with the Fermi level tied to the valence band's edge, in Å³", "methods_and_checks": ["Plane-wave PAW DFT, from supercells' stresses, with each method on its own lattice. Against measurements, and as a share of their mean size, HSE06 missed the volumes of 12 dopants in Si, Ge, GaAs and diamond by 20% on average, the pressure shifts of 16 levels in Si, Ge, GaAs and InP by 19%, and the traceless dipoles of 6 defects in Si and diamond by 26%, with every clear sign right. Most of those levels' shifts are largely the band's own. No other host was checked, and so no oxide or nitride."], "members": [{"member": "monoclinic HfO2", "HSE06": -2.2, "DD-r²SCAN": -0.9, "r²SCAN": -1.2}, {"member": "zircon-type HfSiO4", "HSE06": -3.0, "DD-r²SCAN": -3.6, "r²SCAN": -2.5}], "agreement": {"margin": 0.7, "all methods": {"on_each_member's_sign": {"agree": 2, "disagree": 0}, "on_each_pair's_order": {"agree": 1, "disagree": 0}}, "DD-r²SCAN against HSE06": {"on_each_member's_sign": {"agree": 2, "disagree": 0}, "on_each_pair's_order": {"agree": 1, "disagree": 0}, "mean_difference": 0.35, "mean_absolute_difference_as_percent_of_the_mean_size": 36.5, "mean_absolute_difference_in_changes_between_members_as_percent_of_their_mean_size": 237.5}, "r²SCAN against HSE06": {"on_each_member's_sign": {"agree": 2, "disagree": 0}, "on_each_pair's_order": {"agree": 1, "disagree": 0}, "mean_difference": 0.75, "mean_absolute_difference_as_percent_of_the_mean_size": 28.8, "mean_absolute_difference_in_changes_between_members_as_percent_of_their_mean_size": 62.5}}}]}